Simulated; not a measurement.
{"series": "Ordered monolayers: O–H* + R–Si(OH)₃ → O–Si(OH)₂R* + H₂O; α-cristobalite SiO₂(101) with 4.9 single silanols per nm²; 4.90 molecules per nm²", "what_changes": "the tail", "about": "These values are gathered from the members' own records, and the series may have further members that aren't given here. A pair of members is compared in the methods that have both. The methods disagree on it if two put it in opposite orders, each by more than any stated margin, and it's otherwise too close to tell if one is within that margin. Signs are counted likewise. A percentage is null where the mean size is within the margin. Agreement between methods doesn't show that they're right.", "quantities": [{"quantity": "the energy of the equation, per molecule, in eV", "methods_and_checks": ["Plane-wave PAW DFT in VASP 6.6.1, at 0 K with no vibrations. rev-vdW-DF2 relaxed the structures, and r²SCAN+rVV10, optB88-vdW and BEEF-vdW are single points on those. These calculations missed our marks against measured monolayers, as their changes of work function are off by 69 to 87%, mostly too negative, and their energies are unchecked. A second, harder search of 55 random layers found a packing over 0.1 eV lower for 3 of them, by up to 0.3 eV (16%). It moved their changes of work function, which depend strongly on the packing, by about 0.14 eV (12%) on average, and by up to 1.6 eV."], "members": [{"member": "R = ethyl", "rev-vdW-DF2": -0.8, "r²SCAN+rVV10": -0.85, "optB88-vdW": -0.99, "BEEF-vdW": -0.56}, {"member": "R = butyl", "rev-vdW-DF2": -0.96, "r²SCAN+rVV10": -1.0, "optB88-vdW": -1.21, "BEEF-vdW": -0.73}, {"member": "R = phenyl", "note": "One of the face's O has moved by 1.1 Å under the layer, and the values include that change of the face.", "rev-vdW-DF2": -0.84, "r²SCAN+rVV10": -0.95, "optB88-vdW": -1.11, "BEEF-vdW": -0.42}, {"member": "R = benzyl", "rev-vdW-DF2": -0.89, "r²SCAN+rVV10": -0.95, "optB88-vdW": -1.18, "BEEF-vdW": -0.48}, {"member": "R = octyl", "rev-vdW-DF2": -1.26, "r²SCAN+rVV10": -1.29, "optB88-vdW": -1.63, "BEEF-vdW": -1.05}, {"member": "R = 11-aminoundecyl", "rev-vdW-DF2": -1.56, "r²SCAN+rVV10": -1.62, "optB88-vdW": -2.09, "BEEF-vdW": -1.14}, {"member": "R = 11-hydroxyundecyl", "rev-vdW-DF2": -1.66, "r²SCAN+rVV10": -1.72, "optB88-vdW": -2.15, "BEEF-vdW": -1.28}, {"member": "R = undec-10-enyl", "rev-vdW-DF2": -1.46, "r²SCAN+rVV10": -1.49, "optB88-vdW": -1.94, "BEEF-vdW": -1.19}, {"member": "R = undecyl", "rev-vdW-DF2": -1.47, "r²SCAN+rVV10": -1.52, "optB88-vdW": -1.97, "BEEF-vdW": -1.1}, {"member": "R = 12,12,12-trifluorododecyl", "rev-vdW-DF2": -1.56, "r²SCAN+rVV10": -1.68, "optB88-vdW": -2.14, "BEEF-vdW": -1.18}, {"member": "R = biphenyl-4-yl", "note": "One of the face's O has moved by 1.1 Å under the layer, and the values include that change of the face.", "rev-vdW-DF2": -1.06, "r²SCAN+rVV10": -1.17, "optB88-vdW": -1.46, "BEEF-vdW": -0.51}, {"member": "R = dodecyl", "rev-vdW-DF2": -1.57, "r²SCAN+rVV10": -1.64, "optB88-vdW": -2.11, "BEEF-vdW": -1.16}], "agreement": {"margin": 0.1, "all methods": {"on_each_member's_sign": {"agree": 12, "disagree": 0}, "on_each_pair's_order": {"agree": 41, "disagree": 2, "too_close_to_tell": 23}}, "r²SCAN+rVV10 against rev-vdW-DF2": {"on_each_member's_sign": {"agree": 12, "disagree": 0}, "on_each_pair's_order": {"agree": 48, "disagree": 0, "too_close_to_tell": 18}, "mean_difference": -0.0658, "mean_absolute_difference_as_percent_of_the_mean_size": 5.2, "mean_absolute_difference_in_changes_between_members_as_percent_of_their_mean_size": 9.3}, "optB88-vdW against rev-vdW-DF2": {"on_each_member's_sign": {"agree": 12, "disagree": 0}, "on_each_pair's_order": {"agree": 48, "disagree": 0, "too_close_to_tell": 18}, "mean_difference": -0.407, "mean_absolute_difference_as_percent_of_the_mean_size": 32.4, "mean_absolute_difference_in_changes_between_members_as_percent_of_their_mean_size": 40.6}, "BEEF-vdW against rev-vdW-DF2": {"on_each_member's_sign": {"agree": 12, "disagree": 0}, "on_each_pair's_order": {"agree": 42, "disagree": 0, "too_close_to_tell": 24}, "mean_difference": 0.357, "mean_absolute_difference_as_percent_of_the_mean_size": 28.4, "mean_absolute_difference_in_changes_between_members_as_percent_of_their_mean_size": 29.9}}}, {"quantity": "the change of work function, in eV", "methods_and_checks": ["Plane-wave PAW DFT in VASP 6.6.1, at 0 K with no vibrations. rev-vdW-DF2 relaxed the structures, and r²SCAN+rVV10, optB88-vdW and BEEF-vdW are single points on those. These calculations missed our marks against measured monolayers, as their changes of work function are off by 69 to 87%, mostly too negative, and their energies are unchecked. A second, harder search of 55 random layers found a packing over 0.1 eV lower for 3 of them, by up to 0.3 eV (16%). It moved their changes of work function, which depend strongly on the packing, by about 0.14 eV (12%) on average, and by up to 1.6 eV."], "members": [{"member": "R = ethyl", "rev-vdW-DF2": -0.18, "r²SCAN+rVV10": -0.15, "optB88-vdW": -0.18, "BEEF-vdW": -0.19}, {"member": "R = butyl", "rev-vdW-DF2": -0.16, "r²SCAN+rVV10": -0.13, "optB88-vdW": -0.16, "BEEF-vdW": -0.17}, {"member": "R = phenyl", "note": "One of the face's O has moved by 1.1 Å under the layer, and the values include that change of the face.", "rev-vdW-DF2": -0.57, "r²SCAN+rVV10": -0.55, "optB88-vdW": -0.57, "BEEF-vdW": -0.58}, {"member": "R = benzyl", "rev-vdW-DF2": 0.0, "r²SCAN+rVV10": 0.03, "optB88-vdW": -0.01, "BEEF-vdW": -0.02}, {"member": "R = octyl", "rev-vdW-DF2": -0.2, "r²SCAN+rVV10": -0.17, "optB88-vdW": -0.2, "BEEF-vdW": -0.21}, {"member": "R = 11-aminoundecyl", "rev-vdW-DF2": -0.54, "r²SCAN+rVV10": -0.52, "optB88-vdW": -0.54, "BEEF-vdW": -0.53}, {"member": "R = 11-hydroxyundecyl", "rev-vdW-DF2": 1.1, "r²SCAN+rVV10": 1.12, "optB88-vdW": 1.1, "BEEF-vdW": 1.08}, {"member": "R = undec-10-enyl", "rev-vdW-DF2": 0.26, "r²SCAN+rVV10": 0.32, "optB88-vdW": 0.26, "BEEF-vdW": 0.25}, {"member": "R = undecyl", "rev-vdW-DF2": -0.11, "r²SCAN+rVV10": -0.07, "optB88-vdW": -0.11, "BEEF-vdW": -0.12}, {"member": "R = 12,12,12-trifluorododecyl", "rev-vdW-DF2": 2.08, "r²SCAN+rVV10": 2.13, "optB88-vdW": 2.1, "BEEF-vdW": 2.1}, {"member": "R = biphenyl-4-yl", "note": "One of the face's O has moved by 1.1 Å under the layer, and the values include that change of the face.", "rev-vdW-DF2": -0.7, "r²SCAN+rVV10": -0.69, "optB88-vdW": -0.7, "BEEF-vdW": -0.71}, {"member": "R = dodecyl", "rev-vdW-DF2": -0.09, "r²SCAN+rVV10": -0.06, "optB88-vdW": -0.09, "BEEF-vdW": -0.1}], "agreement": {"margin": 0.3, "all methods": {"on_each_member's_sign": {"agree": 5, "disagree": 0, "too_close_to_tell": 7}, "on_each_pair's_order": {"agree": 47, "disagree": 0, "too_close_to_tell": 19}}, "r²SCAN+rVV10 against rev-vdW-DF2": {"on_each_member's_sign": {"agree": 5, "disagree": 0, "too_close_to_tell": 7}, "on_each_pair's_order": {"agree": 47, "disagree": 0, "too_close_to_tell": 19}, "mean_difference": 0.0308, "mean_absolute_difference_as_percent_of_the_mean_size": 6.2, "mean_absolute_difference_in_changes_between_members_as_percent_of_their_mean_size": 1.9}, "optB88-vdW against rev-vdW-DF2": {"on_each_member's_sign": {"agree": 5, "disagree": 0, "too_close_to_tell": 7}, "on_each_pair's_order": {"agree": 47, "disagree": 0, "too_close_to_tell": 19}, "mean_difference": 0.000833, "mean_absolute_difference_as_percent_of_the_mean_size": 0.5, "mean_absolute_difference_in_changes_between_members_as_percent_of_their_mean_size": 0.6}, "BEEF-vdW against rev-vdW-DF2": {"on_each_member's_sign": {"agree": 5, "disagree": 0, "too_close_to_tell": 7}, "on_each_pair's_order": {"agree": 47, "disagree": 0, "too_close_to_tell": 19}, "mean_difference": -0.0075, "mean_absolute_difference_as_percent_of_the_mean_size": 2.5, "mean_absolute_difference_in_changes_between_members_as_percent_of_their_mean_size": 1.4}}}]}